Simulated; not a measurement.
{"formula": "RaReH9", "space_group": "P6_3/mmc", "property": "band gap", "method": {"name": "HSE06, without phonons or spin–orbit coupling, but for the values that name the coupling", "program": "dft", "known_error": "In our tests on crystals other than halides to which it gave 4 to 6 eV, HSE06 missed 14 measured band gaps by 0.4 eV on average, nearly always too narrow, and 28 edges of absorption by as much, either way."}, "notes": ["The change that spin–orbit coupling makes to the gap is from HSE06 made self-consistent with it.", "The remaining notes are on the crystal's structure and ground state.", "Nearly all the compounds of Ra from which the hull is built are copies of like elements' compounds, so a missing competing phase is likelier than usual."], "structure": {"cell": {"a": 5.315, "c": 9.908}, "sites": [["Ra", "2a", 0, 0, 0], ["Re", "2c", "1/3", "2/3", 0.25], ["H", "6h", 0.1531, 0.3062, 0.25], ["H", "12k", 0.4645, 0.929, 0.1293]], "relaxed_in": "r²SCAN", "starting_structure": "a guess, made by putting other elements into another crystal's structure, with its cell estimated from like compounds, by learned potentials and a fit to DFT's volumes"}, "values": {"band_gap_eV": 5.31, "gap_type": "direct", "valence_top_at": "Γ", "conduction_bottom_at": "Γ", "least_direct_gap_eV": 5.31, "band_gap_with_spin_orbit_eV": 5.03, "least_direct_gap_with_spin_orbit_eV": 5.03}, "ground_state": {"method": "r²SCAN", "program": "dft", "energy_above_hull_meV_per_atom": 0, "band_gap_eV": 4.61, "band_gap_with_spin_orbit_eV": 4.36, "magnetic_order": "none"}, "run_times": {"this_property": ["HSE06 single point with band energies (22 atoms, 32 k-points, bands at 3 k-points): 17 s on 16 vCPUs (Intel Xeon).", "HSE06 single point (22 atoms, 32 k-points): 9 s on 16 vCPUs (AMD EPYC).", "HSE06+SOC single point (22 atoms, 32 k-points): 3.4 min on 32 vCPUs (Intel Xeon).", "Together these used 1.9 vCPU-hours."]}}